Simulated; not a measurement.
{"series": "Thermal ALD from Rh(CH2CHCH2)(CO)2 and O2", "what_changes": "the film or its face", "about": "These values are gathered from the members' own records, and the series may have further members that aren't given here. A pair of members is compared in the methods that have both. The methods disagree on it if two put it in opposite orders, each by more than any stated margin, and it's otherwise too close to tell if one is within that margin. Signs are counted likewise. A percentage is null where the mean size is within the margin. Agreement between methods doesn't show that they're right.", "quantities": [{"quantity": "the lowest temperature at which the film grows, limited or not, in K", "methods_and_checks": ["Our own mean-field simulations of thermal ALD on one face of the film, every 25 °C from 50 to 650 °C, with rate constants from plane-wave DFT: rev-vdW-DF2's structures and vibrations, and each functional's single points. Doses are 10 Pa of the precursor for 2 s and 100 Pa of each co-reactant for 10 s. optB88-vdW is close kin to rev-vdW-DF2, and RPBE has no dispersion, which can give a molecule a false barrier to landing. The model has only the film's own surface and buries free carbon only where a quantity says so, so it can miss the decomposition that ends a real window. It assumes that by-products never return, so that an uphill cycle can run, that a dose of Si or B limits itself, and that just one layer of a compound film can react in a cycle, and mixes freely. It also assumes that H and a co-reactant's own species don't crowd the precursor's, though in DFT's layers they do. Many windows rest on that, so a note gives rev-vdW-DF2's value with shared crowding where it differs. Each cycle has its own list of steps, whose choice can change a carbon-bearing precursor's growth hundreds of times, and decide whether there is any. A full layer can jam, since a step's products need their whole size in it, which can give a false lack of growth. Growth can be very sensitive to those sizes: making one residue 7% smaller cut one cycle's a hundredfold, and giving fragments that differ only in H their own sizes, in place of one, moved some onsets by over 200 K, in several functionals alike. Growth counts as the film's where it's near its composition, the precursor doesn't go on depositing with its residues, and no one foreign solid stays favoured, with over one atom a nm² of its foreign elements on the face, through all the doses (in unlimited growth, the precursor's) of the last cycle, or of most of the last ones where they swing. One usually is after some dose, so a real film may be impure. Growth doesn't count as self-limited where a longer dose of the precursor, or of a co-reactant with Al or Zn, was found to raise the deposit steeply, to several layers. All four functionals put every checked deposition from a halide, a carbonyl or RuO4 too far uphill, by about half of its enthalpy's mean size, so a lack of growth, or etching, may be false even where they agree. This model missed our pass mark against published processes (70% of each outcome right, and temperatures within 50 K, better than guessing their median and 75% in order). So did an earlier version, whose cases guided its changes. It ran at its own doses, on flat faces, and is fitted to no case, but wasn't built blind to any. Growth counted, self-limited or not, at any temperature that the paper tried, unless one foreign solid stayed favoured. The figures are rev-vdW-DF2's. Its new cases are too few for a pass. Of 6 processes that grew the metal, it grew it in 3, but all of those are just old cases with one more dose. In 6 that grew an oxide or a nitride, it grew no metal, but nothing else either. For 7 precursors, its temperatures of decomposition were a mean 219 K from the published ones (42% of the absolute temperature; +162 K with its sign), or 120 K (23%; +40 K) if their carbon can become graphite, against 85 K for guessing their median. Many of the published ones are only upper bounds, and one is disputed. On the old cases, which are no test of the changes, it grew the metal in 19 of the 24 that did (RPBE in 4, and rev-vdW-DF2 in 2 if every adsorbate crowds every other), and wrongly in 3 of the 11 that didn't. It was off by 78 K (16%; +58 K) in 18 lowest reported temperatures of growth, against 47 K for guessing, and by 267 K (50%; +255 K) in 8 of decomposition, or 126 K (24%; +37 K) with graphite, against 86 K. Temperatures outside 50 to 650 °C count as those ends, and without graphite 9 of the 15 precursors didn't decompose below 650 °C. Most of the processes that grew the metal burn the ligands of Ru, Rh or Ir, and none confirms the model's growth from a chloride, or of a silicide or an aluminide. The model also missed our pass mark on published processes for Co, Cu, Ni, Pt, W and four nitrides, with no silicide or aluminide among them. They were listed beforehand, but the model was then changed after runs on closely related cycles, and a few weren't calculated. In rev-vdW-DF2 it grew the metal in 13 of 15 that did (7 if every adsorbate crowds every other, and 4 in RPBE), though two of those were only a Cu precursor's own decomposition. The count stayed at 13 until more of nitrogen's steps were added, which made it 14, but that came after these results had been seen, so the gain is no test. It grew the metal in just 2 of 12 more that had been set aside as poorer tests. It grew a conducting nitride in 2 of 10 that did, and only from 450 °C. Of 28 that gave an oxide, another nitride or nothing, it wrongly grew the conductor in 11 (4 with that crowding), and nothing in 14. With O₂ or O₃ as the only co-reactant, all 12 processes of Co, Cu, Ni and W really gave oxides, but it gave the metal in 7. It was off by a mean 122 K (23% of the absolute temperature; +89 K with its sign) in 11 lowest reported temperatures of growth, most of all on the nitrides, against 79 K for guessing their median. In 11 temperatures of decomposition, many only bounds and none on Cu or Ni, it was off by 264 K (51%; +264 K), or 135 K (26%; +84 K) with graphite, against 66 K. Those figures count as 650 °C the 2 that didn't grow below that, and the 7 that didn't decompose (1 with graphite)."], "members": [{"member": "Rh(100)", "note": "Perhaps lower in rev-vdW-DF2, r²SCAN+rVV10 and optB88-vdW. With shared crowding, 473 K. The cycles already deposit from 348 K in RPBE (solid C), and only the favouring of that solid keeps this from counting. How much of it would form wasn't calculated. At 225 °C rev-vdW-DF2 favours solid C after Rh(CH2CHCH2)(CO)2, by 0.90 eV an atom; and RhO2 after O2, by 0.50 eV an atom. The model keeps such atoms on top, for another dose to remove, so a real film may be less pure, or that solid. The precursor's carbon has no sink in the model's main runs, so any that stays shuts the face, and limits the growth by assumption. A lack of deposition by the precursor alone, or a window's upper end, is therefore no sign that it's stable. In the other limit, if its carbon can also become graphite with no barrier, which may be too easy, the precursor alone first goes on depositing at 175 °C in rev-vdW-DF2. Only bare C atoms and chains become graphite, so any other fragments can jam the face, and delay that by over 100 K. RhO2 leaves as fast as its vapour pressure in the model allows at 350 to 425 °C in RPBE. That rate is an upper bound, and the pressure can be several powers of ten off, so any etching, onset or end of growth there is unsure. Near or below the simulated amounts of C* and O*, DFT's layers rebuild the face or react, so their saturation is unsure, and a real face may go on reacting.", "rev-vdW-DF2": 323.0, "r²SCAN+rVV10": 323.0, "optB88-vdW": 323.0, "RPBE": 373.0}, {"member": "Rh(111)", "note": "None up to 923 K in RPBE. With shared crowding, none. The cycles already deposit from 448 K in r²SCAN+rVV10 (solid C) and 448 K in RPBE (solid C), and only the favouring of that solid keeps this from counting. How much of it would form wasn't calculated. At 200 °C rev-vdW-DF2 favours solid C after Rh(CH2CHCH2)(CO)2, by 1.22 eV an atom; and RhO2 after O2, by 0.37 eV an atom. The model keeps such atoms on top, for another dose to remove, so a real film may be less pure, or that solid. Its outcome depends on steps whose tops weren't found. The precursor's carbon has no sink in the model's main runs, so any that stays shuts the face, and limits the growth by assumption. A lack of deposition by the precursor alone, or a window's upper end, is therefore no sign that it's stable. In the other limit, if its carbon can also become graphite with no barrier, which may be too easy, the precursor alone first goes on depositing at 200 °C in rev-vdW-DF2. Only bare C atoms and chains become graphite, so any other fragments can jam the face, and delay that by over 100 K. RhO2 leaves as fast as its vapour pressure in the model allows at 350 to 400 °C in RPBE. That rate is an upper bound, and the pressure can be several powers of ten off, so any etching, onset or end of growth there is unsure.", "rev-vdW-DF2": 448.0, "r²SCAN+rVV10": 498.0, "optB88-vdW": 448.0}, {"member": "Rh(211)", "note": "With shared crowding, none. The cycles already deposit from 473 K in rev-vdW-DF2 (solid RhO2), 473 K in optB88-vdW (solid RhO2) and 448 K in RPBE (solid C), and only the favouring of that solid keeps this from counting. How much of it would form wasn't calculated. At 350 °C rev-vdW-DF2 favours solid C after Rh(CH2CHCH2)(CO)2, by 1.16 eV an atom; and RhO2 after O2, by 0.39 eV an atom. The model keeps such atoms on top, for another dose to remove, so a real film may be less pure, or that solid. In the model all sites are alike, and each fragment and top has the best place that was found, so on this face every site can act as the step's edge, and the terraces have no paths of their own. As the precursor lands, a ligand already lets go of much of its hold on the metal, so its binding includes that, and its first barriers aren't those of the whole molecule. Whether a search finds such a form is partly chance, and can make similar precursors' binding differ by over 2 eV. The precursor's carbon has no sink in the model's main runs, so any that stays shuts the face, and limits the growth by assumption. A lack of deposition by the precursor alone, or a window's upper end, is therefore no sign that it's stable. In the other limit, if its carbon can also become graphite with no barrier, which may be too easy, the precursor alone first goes on depositing at 200 °C in rev-vdW-DF2. Only bare C atoms and chains become graphite, so any other fragments can jam the face, and delay that by over 100 K. RhO2 leaves as fast as its vapour pressure in the model allows at 350 to 425 °C in RPBE. That rate is an upper bound, and the pressure can be several powers of ten off, so any etching, onset or end of growth there is unsure. Growth counts as self-limited at 325 to 425 °C in RPBE, though it's unlimited at a lower temperature. Only thresholds tell the two apart, so it may still rise in step with the dose. At 200 °C in optB88-vdW the cycles don't settle, but swing, and their mean is given. Such swings need the model's uniform layer, and may not be real. In rev-vdW-DF2 at 50 to 75 and 325 to 650 °C the cycles leave over 1.5 units of adsorbed oxide on each nm². It's crowded by its footprint, a rough rule on which the growth can depend strongly. Near or below the simulated amounts of O*, DFT's layers rebuild the face or react, so their saturation is unsure, and a real face may go on reacting.", "rev-vdW-DF2": 548.0, "r²SCAN+rVV10": 423.0, "optB88-vdW": 573.0, "RPBE": 473.0}], "agreement": {"margin": 25.0, "all methods but RPBE": {"on_each_member's_sign": {"agree": 3, "disagree": 0}, "on_each_pair's_order": {"agree": 2, "disagree": 1}}, "all methods": {"on_each_member's_sign": {"agree": 3, "disagree": 0}, "on_each_pair's_order": {"agree": 2, "disagree": 1}}, "r²SCAN+rVV10 against rev-vdW-DF2": {"on_each_member's_sign": {"agree": 3, "disagree": 0}, "on_each_pair's_order": {"agree": 2, "disagree": 1}, "mean_difference": -25.0, "mean_absolute_difference_as_percent_of_the_mean_size": 13.3, "mean_absolute_difference_in_changes_between_members_as_percent_of_their_mean_size": 77.8}, "optB88-vdW against rev-vdW-DF2": {"on_each_member's_sign": {"agree": 3, "disagree": 0}, "on_each_pair's_order": {"agree": 3, "disagree": 0}, "mean_difference": 8.33, "mean_absolute_difference_as_percent_of_the_mean_size": 1.9, "mean_absolute_difference_in_changes_between_members_as_percent_of_their_mean_size": 11.1}, "RPBE against rev-vdW-DF2": {"on_each_member's_sign": {"agree": 2, "disagree": 0}, "on_each_pair's_order": {"agree": 1, "disagree": 0}, "mean_difference": -12.5, "mean_absolute_difference_as_percent_of_the_mean_size": 14.4, "mean_absolute_difference_in_changes_between_members_as_percent_of_their_mean_size": 55.6}}}, {"quantity": "the lowest temperature at which the precursor by itself goes on depositing its metal, or a carbide, nitride, oxide or phosphide of it, in K", "methods_and_checks": ["Our own mean-field simulations of thermal ALD on one face of the film, every 25 °C from 50 to 650 °C, with rate constants from plane-wave DFT: rev-vdW-DF2's structures and vibrations, and each functional's single points. Doses are 10 Pa of the precursor for 2 s and 100 Pa of each co-reactant for 10 s. optB88-vdW is close kin to rev-vdW-DF2, and RPBE has no dispersion, which can give a molecule a false barrier to landing. The model has only the film's own surface and buries free carbon only where a quantity says so, so it can miss the decomposition that ends a real window. It assumes that by-products never return, so that an uphill cycle can run, that a dose of Si or B limits itself, and that just one layer of a compound film can react in a cycle, and mixes freely. It also assumes that H and a co-reactant's own species don't crowd the precursor's, though in DFT's layers they do. Many windows rest on that, so a note gives rev-vdW-DF2's value with shared crowding where it differs. Each cycle has its own list of steps, whose choice can change a carbon-bearing precursor's growth hundreds of times, and decide whether there is any. A full layer can jam, since a step's products need their whole size in it, which can give a false lack of growth. Growth can be very sensitive to those sizes: making one residue 7% smaller cut one cycle's a hundredfold, and giving fragments that differ only in H their own sizes, in place of one, moved some onsets by over 200 K, in several functionals alike. Growth counts as the film's where it's near its composition, the precursor doesn't go on depositing with its residues, and no one foreign solid stays favoured, with over one atom a nm² of its foreign elements on the face, through all the doses (in unlimited growth, the precursor's) of the last cycle, or of most of the last ones where they swing. One usually is after some dose, so a real film may be impure. Growth doesn't count as self-limited where a longer dose of the precursor, or of a co-reactant with Al or Zn, was found to raise the deposit steeply, to several layers. All four functionals put every checked deposition from a halide, a carbonyl or RuO4 too far uphill, by about half of its enthalpy's mean size, so a lack of growth, or etching, may be false even where they agree. This model missed our pass mark against published processes (70% of each outcome right, and temperatures within 50 K, better than guessing their median and 75% in order). So did an earlier version, whose cases guided its changes. It ran at its own doses, on flat faces, and is fitted to no case, but wasn't built blind to any. Growth counted, self-limited or not, at any temperature that the paper tried, unless one foreign solid stayed favoured. The figures are rev-vdW-DF2's. Its new cases are too few for a pass. Of 6 processes that grew the metal, it grew it in 3, but all of those are just old cases with one more dose. In 6 that grew an oxide or a nitride, it grew no metal, but nothing else either. For 7 precursors, its temperatures of decomposition were a mean 219 K from the published ones (42% of the absolute temperature; +162 K with its sign), or 120 K (23%; +40 K) if their carbon can become graphite, against 85 K for guessing their median. Many of the published ones are only upper bounds, and one is disputed. On the old cases, which are no test of the changes, it grew the metal in 19 of the 24 that did (RPBE in 4, and rev-vdW-DF2 in 2 if every adsorbate crowds every other), and wrongly in 3 of the 11 that didn't. It was off by 78 K (16%; +58 K) in 18 lowest reported temperatures of growth, against 47 K for guessing, and by 267 K (50%; +255 K) in 8 of decomposition, or 126 K (24%; +37 K) with graphite, against 86 K. Temperatures outside 50 to 650 °C count as those ends, and without graphite 9 of the 15 precursors didn't decompose below 650 °C. Most of the processes that grew the metal burn the ligands of Ru, Rh or Ir, and none confirms the model's growth from a chloride, or of a silicide or an aluminide. The model also missed our pass mark on published processes for Co, Cu, Ni, Pt, W and four nitrides, with no silicide or aluminide among them. They were listed beforehand, but the model was then changed after runs on closely related cycles, and a few weren't calculated. In rev-vdW-DF2 it grew the metal in 13 of 15 that did (7 if every adsorbate crowds every other, and 4 in RPBE), though two of those were only a Cu precursor's own decomposition. The count stayed at 13 until more of nitrogen's steps were added, which made it 14, but that came after these results had been seen, so the gain is no test. It grew the metal in just 2 of 12 more that had been set aside as poorer tests. It grew a conducting nitride in 2 of 10 that did, and only from 450 °C. Of 28 that gave an oxide, another nitride or nothing, it wrongly grew the conductor in 11 (4 with that crowding), and nothing in 14. With O₂ or O₃ as the only co-reactant, all 12 processes of Co, Cu, Ni and W really gave oxides, but it gave the metal in 7. It was off by a mean 122 K (23% of the absolute temperature; +89 K with its sign) in 11 lowest reported temperatures of growth, most of all on the nitrides, against 79 K for guessing their median. In 11 temperatures of decomposition, many only bounds and none on Cu or Ni, it was off by 264 K (51%; +264 K), or 135 K (26%; +84 K) with graphite, against 66 K. Those figures count as 650 °C the 2 that didn't grow below that, and the 7 that didn't decompose (1 with graphite)."], "members": [{"member": "Rh(100)", "note": "No temperature can be given in rev-vdW-DF2, r²SCAN+rVV10, optB88-vdW and RPBE. The precursor's carbon has no sink in the model's main runs, so any that stays shuts the face, and limits the growth by assumption. A lack of deposition by the precursor alone, or a window's upper end, is therefore no sign that it's stable. In the other limit, if its carbon can also become graphite with no barrier, which may be too easy, the precursor alone first goes on depositing at 175 °C in rev-vdW-DF2. Only bare C atoms and chains become graphite, so any other fragments can jam the face, and delay that by over 100 K. Near or below the simulated amounts of C* and O*, DFT's layers rebuild the face or react, so their saturation is unsure, and a real face may go on reacting."}, {"member": "Rh(111)", "note": "With shared crowding, 473 K. Its outcome depends on steps whose tops weren't found. The precursor's carbon has no sink in the model's main runs, so any that stays shuts the face, and limits the growth by assumption. A lack of deposition by the precursor alone, or a window's upper end, is therefore no sign that it's stable. In the other limit, if its carbon can also become graphite with no barrier, which may be too easy, the precursor alone first goes on depositing at 200 °C in rev-vdW-DF2. Only bare C atoms and chains become graphite, so any other fragments can jam the face, and delay that by over 100 K.", "rev-vdW-DF2": 498.0, "r²SCAN+rVV10": 498.0, "optB88-vdW": 473.0, "RPBE": 473.0}, {"member": "Rh(211)", "note": "With shared crowding, 523 K. In the model all sites are alike, and each fragment and top has the best place that was found, so on this face every site can act as the step's edge, and the terraces have no paths of their own. As the precursor lands, a ligand already lets go of much of its hold on the metal, so its binding includes that, and its first barriers aren't those of the whole molecule. Whether a search finds such a form is partly chance, and can make similar precursors' binding differ by over 2 eV. The precursor's carbon has no sink in the model's main runs, so any that stays shuts the face, and limits the growth by assumption. A lack of deposition by the precursor alone, or a window's upper end, is therefore no sign that it's stable. In the other limit, if its carbon can also become graphite with no barrier, which may be too easy, the precursor alone first goes on depositing at 200 °C in rev-vdW-DF2. Only bare C atoms and chains become graphite, so any other fragments can jam the face, and delay that by over 100 K. Near or below the simulated amounts of O*, DFT's layers rebuild the face or react, so their saturation is unsure, and a real face may go on reacting.", "rev-vdW-DF2": 723.0, "r²SCAN+rVV10": 748.0, "optB88-vdW": 548.0, "RPBE": 723.0}], "agreement": {"margin": 25.0, "all methods but RPBE": {"on_each_member's_sign": {"agree": 2, "disagree": 0}, "on_each_pair's_order": {"agree": 1, "disagree": 0}}, "all methods": {"on_each_member's_sign": {"agree": 2, "disagree": 0}, "on_each_pair's_order": {"agree": 1, "disagree": 0}}, "r²SCAN+rVV10 against rev-vdW-DF2": {"on_each_member's_sign": {"agree": 2, "disagree": 0}, "on_each_pair's_order": {"agree": 1, "disagree": 0}, "mean_difference": 12.5, "mean_absolute_difference_as_percent_of_the_mean_size": 2.0, "mean_absolute_difference_in_changes_between_members_as_percent_of_their_mean_size": 11.1}, "optB88-vdW against rev-vdW-DF2": {"on_each_member's_sign": {"agree": 2, "disagree": 0}, "on_each_pair's_order": {"agree": 1, "disagree": 0}, "mean_difference": -100.0, "mean_absolute_difference_as_percent_of_the_mean_size": 16.4, "mean_absolute_difference_in_changes_between_members_as_percent_of_their_mean_size": 66.7}, "RPBE against rev-vdW-DF2": {"on_each_member's_sign": {"agree": 2, "disagree": 0}, "on_each_pair's_order": {"agree": 1, "disagree": 0}, "mean_difference": -12.5, "mean_absolute_difference_as_percent_of_the_mean_size": 2.0, "mean_absolute_difference_in_changes_between_members_as_percent_of_their_mean_size": 11.1}}}, {"quantity": "the lowest temperature at which one dose of the precursor by itself leaves a C atom a nm² in broken ligands, in K", "methods_and_checks": ["Our own mean-field simulations of thermal ALD on one face of the film, every 25 °C from 50 to 650 °C, with rate constants from plane-wave DFT: rev-vdW-DF2's structures and vibrations, and each functional's single points. Doses are 10 Pa of the precursor for 2 s and 100 Pa of each co-reactant for 10 s. optB88-vdW is close kin to rev-vdW-DF2, and RPBE has no dispersion, which can give a molecule a false barrier to landing. The model has only the film's own surface and buries free carbon only where a quantity says so, so it can miss the decomposition that ends a real window. It assumes that by-products never return, so that an uphill cycle can run, that a dose of Si or B limits itself, and that just one layer of a compound film can react in a cycle, and mixes freely. It also assumes that H and a co-reactant's own species don't crowd the precursor's, though in DFT's layers they do. Many windows rest on that, so a note gives rev-vdW-DF2's value with shared crowding where it differs. Each cycle has its own list of steps, whose choice can change a carbon-bearing precursor's growth hundreds of times, and decide whether there is any. A full layer can jam, since a step's products need their whole size in it, which can give a false lack of growth. Growth can be very sensitive to those sizes: making one residue 7% smaller cut one cycle's a hundredfold, and giving fragments that differ only in H their own sizes, in place of one, moved some onsets by over 200 K, in several functionals alike. Growth counts as the film's where it's near its composition, the precursor doesn't go on depositing with its residues, and no one foreign solid stays favoured, with over one atom a nm² of its foreign elements on the face, through all the doses (in unlimited growth, the precursor's) of the last cycle, or of most of the last ones where they swing. One usually is after some dose, so a real film may be impure. Growth doesn't count as self-limited where a longer dose of the precursor, or of a co-reactant with Al or Zn, was found to raise the deposit steeply, to several layers. All four functionals put every checked deposition from a halide, a carbonyl or RuO4 too far uphill, by about half of its enthalpy's mean size, so a lack of growth, or etching, may be false even where they agree. This model missed our pass mark against published processes (70% of each outcome right, and temperatures within 50 K, better than guessing their median and 75% in order). So did an earlier version, whose cases guided its changes. It ran at its own doses, on flat faces, and is fitted to no case, but wasn't built blind to any. Growth counted, self-limited or not, at any temperature that the paper tried, unless one foreign solid stayed favoured. The figures are rev-vdW-DF2's. Its new cases are too few for a pass. Of 6 processes that grew the metal, it grew it in 3, but all of those are just old cases with one more dose. In 6 that grew an oxide or a nitride, it grew no metal, but nothing else either. For 7 precursors, its temperatures of decomposition were a mean 219 K from the published ones (42% of the absolute temperature; +162 K with its sign), or 120 K (23%; +40 K) if their carbon can become graphite, against 85 K for guessing their median. Many of the published ones are only upper bounds, and one is disputed. On the old cases, which are no test of the changes, it grew the metal in 19 of the 24 that did (RPBE in 4, and rev-vdW-DF2 in 2 if every adsorbate crowds every other), and wrongly in 3 of the 11 that didn't. It was off by 78 K (16%; +58 K) in 18 lowest reported temperatures of growth, against 47 K for guessing, and by 267 K (50%; +255 K) in 8 of decomposition, or 126 K (24%; +37 K) with graphite, against 86 K. Temperatures outside 50 to 650 °C count as those ends, and without graphite 9 of the 15 precursors didn't decompose below 650 °C. Most of the processes that grew the metal burn the ligands of Ru, Rh or Ir, and none confirms the model's growth from a chloride, or of a silicide or an aluminide. The model also missed our pass mark on published processes for Co, Cu, Ni, Pt, W and four nitrides, with no silicide or aluminide among them. They were listed beforehand, but the model was then changed after runs on closely related cycles, and a few weren't calculated. In rev-vdW-DF2 it grew the metal in 13 of 15 that did (7 if every adsorbate crowds every other, and 4 in RPBE), though two of those were only a Cu precursor's own decomposition. The count stayed at 13 until more of nitrogen's steps were added, which made it 14, but that came after these results had been seen, so the gain is no test. It grew the metal in just 2 of 12 more that had been set aside as poorer tests. It grew a conducting nitride in 2 of 10 that did, and only from 450 °C. Of 28 that gave an oxide, another nitride or nothing, it wrongly grew the conductor in 11 (4 with that crowding), and nothing in 14. With O₂ or O₃ as the only co-reactant, all 12 processes of Co, Cu, Ni and W really gave oxides, but it gave the metal in 7. It was off by a mean 122 K (23% of the absolute temperature; +89 K with its sign) in 11 lowest reported temperatures of growth, most of all on the nitrides, against 79 K for guessing their median. In 11 temperatures of decomposition, many only bounds and none on Cu or Ni, it was off by 264 K (51%; +264 K), or 135 K (26%; +84 K) with graphite, against 66 K. Those figures count as 650 °C the 2 that didn't grow below that, and the 7 that didn't decompose (1 with graphite)."], "members": [{"member": "Rh(100)", "note": "Perhaps lower in rev-vdW-DF2, r²SCAN+rVV10, optB88-vdW and RPBE. The precursor's carbon has no sink in the model's main runs, so any that stays shuts the face, and limits the growth by assumption. A lack of deposition by the precursor alone, or a window's upper end, is therefore no sign that it's stable. In the other limit, if its carbon can also become graphite with no barrier, which may be too easy, the precursor alone first goes on depositing at 175 °C in rev-vdW-DF2. Only bare C atoms and chains become graphite, so any other fragments can jam the face, and delay that by over 100 K. Near or below the simulated amounts of C* and O*, DFT's layers rebuild the face or react, so their saturation is unsure, and a real face may go on reacting.", "rev-vdW-DF2": 323.0, "r²SCAN+rVV10": 323.0, "optB88-vdW": 323.0, "RPBE": 323.0}, {"member": "Rh(111)", "note": "Perhaps lower in rev-vdW-DF2, r²SCAN+rVV10, optB88-vdW and RPBE. Its outcome depends on steps whose tops weren't found. The precursor's carbon has no sink in the model's main runs, so any that stays shuts the face, and limits the growth by assumption. A lack of deposition by the precursor alone, or a window's upper end, is therefore no sign that it's stable. In the other limit, if its carbon can also become graphite with no barrier, which may be too easy, the precursor alone first goes on depositing at 200 °C in rev-vdW-DF2. Only bare C atoms and chains become graphite, so any other fragments can jam the face, and delay that by over 100 K.", "rev-vdW-DF2": 323.0, "r²SCAN+rVV10": 323.0, "optB88-vdW": 323.0, "RPBE": 323.0}, {"member": "Rh(211)", "note": "Perhaps lower in rev-vdW-DF2, r²SCAN+rVV10, optB88-vdW and RPBE. In the model all sites are alike, and each fragment and top has the best place that was found, so on this face every site can act as the step's edge, and the terraces have no paths of their own. As the precursor lands, a ligand already lets go of much of its hold on the metal, so its binding includes that, and its first barriers aren't those of the whole molecule. Whether a search finds such a form is partly chance, and can make similar precursors' binding differ by over 2 eV. The precursor's carbon has no sink in the model's main runs, so any that stays shuts the face, and limits the growth by assumption. A lack of deposition by the precursor alone, or a window's upper end, is therefore no sign that it's stable. In the other limit, if its carbon can also become graphite with no barrier, which may be too easy, the precursor alone first goes on depositing at 200 °C in rev-vdW-DF2. Only bare C atoms and chains become graphite, so any other fragments can jam the face, and delay that by over 100 K. Near or below the simulated amounts of O*, DFT's layers rebuild the face or react, so their saturation is unsure, and a real face may go on reacting.", "rev-vdW-DF2": 323.0, "r²SCAN+rVV10": 323.0, "optB88-vdW": 323.0, "RPBE": 323.0}], "agreement": {"margin": 25.0, "all methods but RPBE": {"on_each_member's_sign": {"agree": 3, "disagree": 0}, "on_each_pair's_order": {"agree": 0, "disagree": 0, "too_close_to_tell": 3}}, "all methods": {"on_each_member's_sign": {"agree": 3, "disagree": 0}, "on_each_pair's_order": {"agree": 0, "disagree": 0, "too_close_to_tell": 3}}, "r²SCAN+rVV10 against rev-vdW-DF2": {"on_each_member's_sign": {"agree": 3, "disagree": 0}, "on_each_pair's_order": {"agree": 0, "disagree": 0, "too_close_to_tell": 3}, "mean_difference": 0.0, "mean_absolute_difference_as_percent_of_the_mean_size": 0.0, "mean_absolute_difference_in_changes_between_members_as_percent_of_their_mean_size": null}, "optB88-vdW against rev-vdW-DF2": {"on_each_member's_sign": {"agree": 3, "disagree": 0}, "on_each_pair's_order": {"agree": 0, "disagree": 0, "too_close_to_tell": 3}, "mean_difference": 0.0, "mean_absolute_difference_as_percent_of_the_mean_size": 0.0, "mean_absolute_difference_in_changes_between_members_as_percent_of_their_mean_size": null}, "RPBE against rev-vdW-DF2": {"on_each_member's_sign": {"agree": 3, "disagree": 0}, "on_each_pair's_order": {"agree": 0, "disagree": 0, "too_close_to_tell": 3}, "mean_difference": 0.0, "mean_absolute_difference_as_percent_of_the_mean_size": 0.0, "mean_absolute_difference_in_changes_between_members_as_percent_of_their_mean_size": null}}}, {"quantity": "the lowest temperature at which the precursor by itself goes on depositing if its carbon can also become graphite with no barrier, in K", "methods_and_checks": ["Our own mean-field simulations of thermal ALD on one face of the film, every 25 °C from 50 to 650 °C, with rate constants from plane-wave DFT: rev-vdW-DF2's structures and vibrations, and each functional's single points. Doses are 10 Pa of the precursor for 2 s and 100 Pa of each co-reactant for 10 s. optB88-vdW is close kin to rev-vdW-DF2, and RPBE has no dispersion, which can give a molecule a false barrier to landing. The model has only the film's own surface and buries free carbon only where a quantity says so, so it can miss the decomposition that ends a real window. It assumes that by-products never return, so that an uphill cycle can run, that a dose of Si or B limits itself, and that just one layer of a compound film can react in a cycle, and mixes freely. It also assumes that H and a co-reactant's own species don't crowd the precursor's, though in DFT's layers they do. Many windows rest on that, so a note gives rev-vdW-DF2's value with shared crowding where it differs. Each cycle has its own list of steps, whose choice can change a carbon-bearing precursor's growth hundreds of times, and decide whether there is any. A full layer can jam, since a step's products need their whole size in it, which can give a false lack of growth. Growth can be very sensitive to those sizes: making one residue 7% smaller cut one cycle's a hundredfold, and giving fragments that differ only in H their own sizes, in place of one, moved some onsets by over 200 K, in several functionals alike. Growth counts as the film's where it's near its composition, the precursor doesn't go on depositing with its residues, and no one foreign solid stays favoured, with over one atom a nm² of its foreign elements on the face, through all the doses (in unlimited growth, the precursor's) of the last cycle, or of most of the last ones where they swing. One usually is after some dose, so a real film may be impure. Growth doesn't count as self-limited where a longer dose of the precursor, or of a co-reactant with Al or Zn, was found to raise the deposit steeply, to several layers. All four functionals put every checked deposition from a halide, a carbonyl or RuO4 too far uphill, by about half of its enthalpy's mean size, so a lack of growth, or etching, may be false even where they agree. This model missed our pass mark against published processes (70% of each outcome right, and temperatures within 50 K, better than guessing their median and 75% in order). So did an earlier version, whose cases guided its changes. It ran at its own doses, on flat faces, and is fitted to no case, but wasn't built blind to any. Growth counted, self-limited or not, at any temperature that the paper tried, unless one foreign solid stayed favoured. The figures are rev-vdW-DF2's. Its new cases are too few for a pass. Of 6 processes that grew the metal, it grew it in 3, but all of those are just old cases with one more dose. In 6 that grew an oxide or a nitride, it grew no metal, but nothing else either. For 7 precursors, its temperatures of decomposition were a mean 219 K from the published ones (42% of the absolute temperature; +162 K with its sign), or 120 K (23%; +40 K) if their carbon can become graphite, against 85 K for guessing their median. Many of the published ones are only upper bounds, and one is disputed. On the old cases, which are no test of the changes, it grew the metal in 19 of the 24 that did (RPBE in 4, and rev-vdW-DF2 in 2 if every adsorbate crowds every other), and wrongly in 3 of the 11 that didn't. It was off by 78 K (16%; +58 K) in 18 lowest reported temperatures of growth, against 47 K for guessing, and by 267 K (50%; +255 K) in 8 of decomposition, or 126 K (24%; +37 K) with graphite, against 86 K. Temperatures outside 50 to 650 °C count as those ends, and without graphite 9 of the 15 precursors didn't decompose below 650 °C. Most of the processes that grew the metal burn the ligands of Ru, Rh or Ir, and none confirms the model's growth from a chloride, or of a silicide or an aluminide. The model also missed our pass mark on published processes for Co, Cu, Ni, Pt, W and four nitrides, with no silicide or aluminide among them. They were listed beforehand, but the model was then changed after runs on closely related cycles, and a few weren't calculated. In rev-vdW-DF2 it grew the metal in 13 of 15 that did (7 if every adsorbate crowds every other, and 4 in RPBE), though two of those were only a Cu precursor's own decomposition. The count stayed at 13 until more of nitrogen's steps were added, which made it 14, but that came after these results had been seen, so the gain is no test. It grew the metal in just 2 of 12 more that had been set aside as poorer tests. It grew a conducting nitride in 2 of 10 that did, and only from 450 °C. Of 28 that gave an oxide, another nitride or nothing, it wrongly grew the conductor in 11 (4 with that crowding), and nothing in 14. With O₂ or O₃ as the only co-reactant, all 12 processes of Co, Cu, Ni and W really gave oxides, but it gave the metal in 7. It was off by a mean 122 K (23% of the absolute temperature; +89 K with its sign) in 11 lowest reported temperatures of growth, most of all on the nitrides, against 79 K for guessing their median. In 11 temperatures of decomposition, many only bounds and none on Cu or Ni, it was off by 264 K (51%; +264 K), or 135 K (26%; +84 K) with graphite, against 66 K. Those figures count as 650 °C the 2 that didn't grow below that, and the 7 that didn't decompose (1 with graphite)."], "members": [{"member": "Rh(100)", "note": "With shared crowding, 498 K. The precursor's carbon has no sink in the model's main runs, so any that stays shuts the face, and limits the growth by assumption. A lack of deposition by the precursor alone, or a window's upper end, is therefore no sign that it's stable. In the other limit, if its carbon can also become graphite with no barrier, which may be too easy, the precursor alone first goes on depositing at 175 °C in rev-vdW-DF2. Only bare C atoms and chains become graphite, so any other fragments can jam the face, and delay that by over 100 K. Near or below the simulated amounts of C* and O*, DFT's layers rebuild the face or react, so their saturation is unsure, and a real face may go on reacting.", "rev-vdW-DF2": 448.0, "r²SCAN+rVV10": 448.0, "optB88-vdW": 448.0, "RPBE": 473.0}, {"member": "Rh(111)", "note": "Its outcome depends on steps whose tops weren't found. The precursor's carbon has no sink in the model's main runs, so any that stays shuts the face, and limits the growth by assumption. A lack of deposition by the precursor alone, or a window's upper end, is therefore no sign that it's stable. In the other limit, if its carbon can also become graphite with no barrier, which may be too easy, the precursor alone first goes on depositing at 200 °C in rev-vdW-DF2. Only bare C atoms and chains become graphite, so any other fragments can jam the face, and delay that by over 100 K.", "rev-vdW-DF2": 473.0, "r²SCAN+rVV10": 498.0, "optB88-vdW": 448.0, "RPBE": 448.0}, {"member": "Rh(211)", "note": "In the model all sites are alike, and each fragment and top has the best place that was found, so on this face every site can act as the step's edge, and the terraces have no paths of their own. As the precursor lands, a ligand already lets go of much of its hold on the metal, so its binding includes that, and its first barriers aren't those of the whole molecule. Whether a search finds such a form is partly chance, and can make similar precursors' binding differ by over 2 eV. The precursor's carbon has no sink in the model's main runs, so any that stays shuts the face, and limits the growth by assumption. A lack of deposition by the precursor alone, or a window's upper end, is therefore no sign that it's stable. In the other limit, if its carbon can also become graphite with no barrier, which may be too easy, the precursor alone first goes on depositing at 200 °C in rev-vdW-DF2. Only bare C atoms and chains become graphite, so any other fragments can jam the face, and delay that by over 100 K. Near or below the simulated amounts of O*, DFT's layers rebuild the face or react, so their saturation is unsure, and a real face may go on reacting.", "rev-vdW-DF2": 473.0, "r²SCAN+rVV10": 473.0, "optB88-vdW": 498.0, "RPBE": 448.0}], "agreement": {"margin": 25.0, "all methods but RPBE": {"on_each_member's_sign": {"agree": 3, "disagree": 0}, "on_each_pair's_order": {"agree": 0, "disagree": 0, "too_close_to_tell": 3}}, "all methods": {"on_each_member's_sign": {"agree": 3, "disagree": 0}, "on_each_pair's_order": {"agree": 0, "disagree": 0, "too_close_to_tell": 3}}, "r²SCAN+rVV10 against rev-vdW-DF2": {"on_each_member's_sign": {"agree": 3, "disagree": 0}, "on_each_pair's_order": {"agree": 0, "disagree": 0, "too_close_to_tell": 3}, "mean_difference": 8.33, "mean_absolute_difference_as_percent_of_the_mean_size": 1.8, "mean_absolute_difference_in_changes_between_members_as_percent_of_their_mean_size": null}, "optB88-vdW against rev-vdW-DF2": {"on_each_member's_sign": {"agree": 3, "disagree": 0}, "on_each_pair's_order": {"agree": 0, "disagree": 0, "too_close_to_tell": 3}, "mean_difference": 0.0, "mean_absolute_difference_as_percent_of_the_mean_size": 3.6, "mean_absolute_difference_in_changes_between_members_as_percent_of_their_mean_size": null}, "RPBE against rev-vdW-DF2": {"on_each_member's_sign": {"agree": 3, "disagree": 0}, "on_each_pair's_order": {"agree": 0, "disagree": 0, "too_close_to_tell": 3}, "mean_difference": -8.33, "mean_absolute_difference_as_percent_of_the_mean_size": 5.4, "mean_absolute_difference_in_changes_between_members_as_percent_of_their_mean_size": null}}}, {"quantity": "the width of the film's window of self-limited growth up to 400 °C, in K (25 for each temperature in it)", "methods_and_checks": ["Our own mean-field simulations of thermal ALD on one face of the film, every 25 °C from 50 to 650 °C, with rate constants from plane-wave DFT: rev-vdW-DF2's structures and vibrations, and each functional's single points. Doses are 10 Pa of the precursor for 2 s and 100 Pa of each co-reactant for 10 s. optB88-vdW is close kin to rev-vdW-DF2, and RPBE has no dispersion, which can give a molecule a false barrier to landing. The model has only the film's own surface and buries free carbon only where a quantity says so, so it can miss the decomposition that ends a real window. It assumes that by-products never return, so that an uphill cycle can run, that a dose of Si or B limits itself, and that just one layer of a compound film can react in a cycle, and mixes freely. It also assumes that H and a co-reactant's own species don't crowd the precursor's, though in DFT's layers they do. Many windows rest on that, so a note gives rev-vdW-DF2's value with shared crowding where it differs. Each cycle has its own list of steps, whose choice can change a carbon-bearing precursor's growth hundreds of times, and decide whether there is any. A full layer can jam, since a step's products need their whole size in it, which can give a false lack of growth. Growth can be very sensitive to those sizes: making one residue 7% smaller cut one cycle's a hundredfold, and giving fragments that differ only in H their own sizes, in place of one, moved some onsets by over 200 K, in several functionals alike. Growth counts as the film's where it's near its composition, the precursor doesn't go on depositing with its residues, and no one foreign solid stays favoured, with over one atom a nm² of its foreign elements on the face, through all the doses (in unlimited growth, the precursor's) of the last cycle, or of most of the last ones where they swing. One usually is after some dose, so a real film may be impure. Growth doesn't count as self-limited where a longer dose of the precursor, or of a co-reactant with Al or Zn, was found to raise the deposit steeply, to several layers. All four functionals put every checked deposition from a halide, a carbonyl or RuO4 too far uphill, by about half of its enthalpy's mean size, so a lack of growth, or etching, may be false even where they agree. This model missed our pass mark against published processes (70% of each outcome right, and temperatures within 50 K, better than guessing their median and 75% in order). So did an earlier version, whose cases guided its changes. It ran at its own doses, on flat faces, and is fitted to no case, but wasn't built blind to any. Growth counted, self-limited or not, at any temperature that the paper tried, unless one foreign solid stayed favoured. The figures are rev-vdW-DF2's. Its new cases are too few for a pass. Of 6 processes that grew the metal, it grew it in 3, but all of those are just old cases with one more dose. In 6 that grew an oxide or a nitride, it grew no metal, but nothing else either. For 7 precursors, its temperatures of decomposition were a mean 219 K from the published ones (42% of the absolute temperature; +162 K with its sign), or 120 K (23%; +40 K) if their carbon can become graphite, against 85 K for guessing their median. Many of the published ones are only upper bounds, and one is disputed. On the old cases, which are no test of the changes, it grew the metal in 19 of the 24 that did (RPBE in 4, and rev-vdW-DF2 in 2 if every adsorbate crowds every other), and wrongly in 3 of the 11 that didn't. It was off by 78 K (16%; +58 K) in 18 lowest reported temperatures of growth, against 47 K for guessing, and by 267 K (50%; +255 K) in 8 of decomposition, or 126 K (24%; +37 K) with graphite, against 86 K. Temperatures outside 50 to 650 °C count as those ends, and without graphite 9 of the 15 precursors didn't decompose below 650 °C. Most of the processes that grew the metal burn the ligands of Ru, Rh or Ir, and none confirms the model's growth from a chloride, or of a silicide or an aluminide. The model also missed our pass mark on published processes for Co, Cu, Ni, Pt, W and four nitrides, with no silicide or aluminide among them. They were listed beforehand, but the model was then changed after runs on closely related cycles, and a few weren't calculated. In rev-vdW-DF2 it grew the metal in 13 of 15 that did (7 if every adsorbate crowds every other, and 4 in RPBE), though two of those were only a Cu precursor's own decomposition. The count stayed at 13 until more of nitrogen's steps were added, which made it 14, but that came after these results had been seen, so the gain is no test. It grew the metal in just 2 of 12 more that had been set aside as poorer tests. It grew a conducting nitride in 2 of 10 that did, and only from 450 °C. Of 28 that gave an oxide, another nitride or nothing, it wrongly grew the conductor in 11 (4 with that crowding), and nothing in 14. With O₂ or O₃ as the only co-reactant, all 12 processes of Co, Cu, Ni and W really gave oxides, but it gave the metal in 7. It was off by a mean 122 K (23% of the absolute temperature; +89 K with its sign) in 11 lowest reported temperatures of growth, most of all on the nitrides, against 79 K for guessing their median. In 11 temperatures of decomposition, many only bounds and none on Cu or Ni, it was off by 264 K (51%; +264 K), or 135 K (26%; +84 K) with graphite, against 66 K. Those figures count as 650 °C the 2 that didn't grow below that, and the 7 that didn't decompose (1 with graphite)."], "members": [{"member": "Rh(100)", "note": "With shared crowding, 175 K. The precursor's own deposition leaves 150 K of rev-vdW-DF2's window if its carbon can also become graphite with no barrier. At 225 °C rev-vdW-DF2 favours solid C after Rh(CH2CHCH2)(CO)2, by 0.90 eV an atom; and RhO2 after O2, by 0.50 eV an atom. The model keeps such atoms on top, for another dose to remove, so a real film may be less pure, or that solid. The precursor's carbon has no sink in the model's main runs, so any that stays shuts the face, and limits the growth by assumption. A lack of deposition by the precursor alone, or a window's upper end, is therefore no sign that it's stable. In the other limit, if its carbon can also become graphite with no barrier, which may be too easy, the precursor alone first goes on depositing at 175 °C in rev-vdW-DF2. Only bare C atoms and chains become graphite, so any other fragments can jam the face, and delay that by over 100 K. RhO2 leaves as fast as its vapour pressure in the model allows at 350 to 425 °C in RPBE. That rate is an upper bound, and the pressure can be several powers of ten off, so any etching, onset or end of growth there is unsure. Near or below the simulated amounts of C* and O*, DFT's layers rebuild the face or react, so their saturation is unsure, and a real face may go on reacting.", "rev-vdW-DF2": 375.0, "r²SCAN+rVV10": 375.0, "optB88-vdW": 375.0, "RPBE": 325.0}, {"member": "Rh(111)", "note": "With shared crowding, 0 K. The precursor's own deposition leaves 25 K of rev-vdW-DF2's window if its carbon can also become graphite with no barrier. At 200 °C rev-vdW-DF2 favours solid C after Rh(CH2CHCH2)(CO)2, by 1.22 eV an atom; and RhO2 after O2, by 0.37 eV an atom. The model keeps such atoms on top, for another dose to remove, so a real film may be less pure, or that solid. Its outcome depends on steps whose tops weren't found. The precursor's carbon has no sink in the model's main runs, so any that stays shuts the face, and limits the growth by assumption. A lack of deposition by the precursor alone, or a window's upper end, is therefore no sign that it's stable. In the other limit, if its carbon can also become graphite with no barrier, which may be too easy, the precursor alone first goes on depositing at 200 °C in rev-vdW-DF2. Only bare C atoms and chains become graphite, so any other fragments can jam the face, and delay that by over 100 K. RhO2 leaves as fast as its vapour pressure in the model allows at 350 to 400 °C in RPBE. That rate is an upper bound, and the pressure can be several powers of ten off, so any etching, onset or end of growth there is unsure.", "RPBE": 0.0}, {"member": "Rh(211)", "note": "With shared crowding, 0 K. The precursor's own deposition leaves 0 K of rev-vdW-DF2's window if its carbon can also become graphite with no barrier. At 350 °C rev-vdW-DF2 favours solid C after Rh(CH2CHCH2)(CO)2, by 1.16 eV an atom; and RhO2 after O2, by 0.39 eV an atom. The model keeps such atoms on top, for another dose to remove, so a real film may be less pure, or that solid. In the model all sites are alike, and each fragment and top has the best place that was found, so on this face every site can act as the step's edge, and the terraces have no paths of their own. As the precursor lands, a ligand already lets go of much of its hold on the metal, so its binding includes that, and its first barriers aren't those of the whole molecule. Whether a search finds such a form is partly chance, and can make similar precursors' binding differ by over 2 eV. The precursor's carbon has no sink in the model's main runs, so any that stays shuts the face, and limits the growth by assumption. A lack of deposition by the precursor alone, or a window's upper end, is therefore no sign that it's stable. In the other limit, if its carbon can also become graphite with no barrier, which may be too easy, the precursor alone first goes on depositing at 200 °C in rev-vdW-DF2. Only bare C atoms and chains become graphite, so any other fragments can jam the face, and delay that by over 100 K. RhO2 leaves as fast as its vapour pressure in the model allows at 350 to 425 °C in RPBE. That rate is an upper bound, and the pressure can be several powers of ten off, so any etching, onset or end of growth there is unsure. Growth counts as self-limited at 325 to 425 °C in RPBE, though it's unlimited at a lower temperature. Only thresholds tell the two apart, so it may still rise in step with the dose. At 200 °C in optB88-vdW the cycles don't settle, but swing, and their mean is given. Such swings need the model's uniform layer, and may not be real. In rev-vdW-DF2 at 50 to 75 and 325 to 650 °C the cycles leave over 1.5 units of adsorbed oxide on each nm². It's crowded by its footprint, a rough rule on which the growth can depend strongly. Near or below the simulated amounts of O*, DFT's layers rebuild the face or react, so their saturation is unsure, and a real face may go on reacting.", "rev-vdW-DF2": 150.0, "r²SCAN+rVV10": 275.0, "RPBE": 175.0}]}]}